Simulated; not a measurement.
{"property": "local vibrational modes of a defect", "host": "wurtzite ZnO", "formula": "ZnO", "defect": "N on a site of O paired with an interstitial Zn", "symbol": "N_O–Zn_i", "charge": "+1", "space_group_of_the_host": "P6_3mc", "series": ["Local modes of N on a site of O paired with another defect, in wurtzite ZnO", "Local modes of N_O–Zn_i in wurtzite ZnO, by charge", "Local modes of N_O–Zn_i(+1) across hosts"], "method": "Every value is calculated by DFT, and not measured, in the plane-wave PAW program VASP 6.6.1, and is in the meta-GGA r²SCAN unless it's under another method's name. The cell has 72 sites, on the lattice of r²SCAN in our DFT code, with one mean-value k-point, a cutoff of 500 eV and the PAW files N_GW_new, O_GW_new and Zn_GW. Its charge has a uniform background, and its forces no correction for that. Each run began with a rough one in PBEsol, from neutral atoms, whose mismatch in charge can set off a BRMIX warning there. The form and spin that it starts from were the lowest at this charge in HSE06, in a search of many sites, shapes and spins in our DFT code, on an earlier build, in which this charge is stable for some Fermi levels. That leaves out states whose carrier spreads into the host's bands. Such a search misses a lower form in about 4% of cases. r²SCAN relaxed that start, and moved the light atom (N#1) by ±0.02 Å along three axes. The other force constants began as the perfect supercell's in r²SCAN, with guessed springs for new bonds. Those that a local mode needs were then calculated, by further moves along it, until at least 95% of it lay along calculated moves. That analysis is by our own code. To compare methods, the screened hybrid HSE06 and the GGAs PBEsol and RPBE were each set to relax the defect in that cell, and to move it there along the highest of those modes, up to three (only the highest of a degenerate set), allowing for a small change in their shape. All keep that one lattice. Each method's own would change its values. There is no dispersion term, spin–orbit coupling, temperature or zero-point expansion of the lattice.", "lab_check": "For modes of heavier atoms, r²SCAN passed a check against 45 measured lines in semiconductors, with none in an oxide. It found no mode for one. Its harmonic values of the rest were 2.0% off on average and 9% at worst, and its changes between defects in one host were 8% off, with the right sign in 269 of the 270 that were over 3%. HSE06 was about 2% off, and PBEsol and RPBE 3 to 4% too low. Over both H and heavier atoms, 45 isotope shifts were 4.6% off. Most of the measured lines were read in abstracts, reviews and tables, and no mode in a gap of the host's bands was among them.", "known_error": "In 95 defects in oxides, nitrides and other crystals with wide gaps, a cell of about twice this size changed local modes by 0.5% on average and 2.6% at most, but for one that relaxed otherwise. A 2×2×2 k-mesh changed those of about 120 defects by 0.2% on average and 3% at most. Harder PAW files at 950 eV changed 115 defects' modes by 0.5% on average and 7% at most. Moving every atom changed three defects' by at most 0.2%. A mode near a band's edge can count as local in one cell and not in another, and one can be missed if it's weakly localised, above all in a gap, or if it lies mostly on a displaced neighbour. Under 1,000 cm⁻¹ HSE06's values, which come from its forces, are now and then rough. ", "definitions": "A local mode here lies outside the perfect crystal's phonon bands (over 1% above their top, or in a gap and 2.5% clear of them), and has at least 30% of its kinetic energy on the light atoms and their neighbours. The defect's other atoms may have modes of their own, which are given apart, and only where they were calculated and lie over 2% above the bands. The point group is that of the atoms within about 3 Å of the defect, to 0.05 Å. Modes that it makes degenerate are given as one, at their mean, since the cell's shape and its k-points can split them, and can lower the point group too. Wavenumbers are harmonic unless they're called anharmonic, and are for each element's commonest isotope. Whether a mode shows in infrared absorption or Raman scattering isn't calculated. A light atom's force constants and own wavenumbers are with every other atom held, along its three principal axes, and aren't lines of a spectrum. Its quartiles are those of the wavenumbers among which its kinetic energy along that axis is shared once all atoms move. Inside the host's bands these are rough, since they rest mostly on the perfect crystal's force constants, and are no sharp lines. A small v is a vacancy.", "structure_in_r²SCAN": {"shape": "One N lies on a 4-fold site of O, with 5 Zn at 1.93 to 2.04 Å. One Zn lies between the sites, with 4 O at 1.92 to 2.29 Å, 1 N at 2.04 Å and 5 Zn at 2.42 to 2.71 Å. Those two atoms are 2.04 Å apart. Of the host's other atoms, these have drawn together: Zn–Zn from 3.21 to 2.65 Å, Zn–O from 3.23 to 2.23 Å and Zn–Zn from 3.21 to 2.65 Å. Of the host's other atoms, these have drawn apart: Zn–O from 1.98 to 3.20 Å.", "point_group": "C1", "atoms_Å": {"N#1": "0.000 0.000 0.000", "Zn#2": "0.386 -1.863 -0.348", "Zn#3": "1.626 0.933 0.570", "Zn#4": "-1.534 1.179 0.406", "Zn#5": "0.072 0.175 -2.009", "Zn#6": "-1.042 -1.026 1.419"}, "largest_force_left_eV/Å": 0.01}, "electrons_in_r²SCAN": {"net_spin_μB": 0, "least_gap_within_one_spin_at_the_k_point_eV": 2.08, "energies_of_other_net_spins_above_it_unrelaxed_eV": {"2 μB": 2.1}}, "top_of_the_host's_phonon_bands_in_r²SCAN": "584 cm⁻¹, from the force constants of a perfect cell of 140 sites. Those lack the long-range field of the longest longitudinal optical waves, which may lie higher, or in a gap. Without that field a gap among the optical bands can also close, and a mode in it then isn't listed.", "local_modes": [{"r²SCAN_wavenumber_cm⁻¹": 658, "degeneracy": 1, "lies": "13% above the host's phonon bands", "motion": "It mainly stretches Zn#2–N#1.", "shares_of_its_kinetic_energy": {"N#1": 0.82, "Zn#2": 0.07}, "moves_for_a_longest_of_1": {"N#1": "-0.25 0.90 0.34", "Zn#2": "0.06 -0.12 -0.02", "Zn#4": "0.04 -0.04 -0.01"}, "changes_of_bonds_with_those_moves": {"N#1–Zn#2": 1.11, "N#1–Zn#3": -0.34, "N#1–Zn#4": -0.86, "N#1–Zn#5": 0.29}, "direction_of_N#1's_move": "70° from the c axis", "isotopes_in_r²SCAN": [{"change": "¹⁵N in place of ¹⁴N at N#1", "wavenumber_cm⁻¹": 640, "shift_cm⁻¹": -17.3}], "by_method_cm⁻¹": {"r²SCAN": 658, "HSE06": 672, "PBEsol": 633, "RPBE": 653}, "methods'_range_as_%_of_their_mean": 6.0}, {"r²SCAN_wavenumber_cm⁻¹": 598, "degeneracy": 1, "lies": "2% above the host's phonon bands, but so near them that the longest longitudinal optical waves, which the cell lacks, may reach it", "shares_of_its_kinetic_energy": {"N#1": 0.6, "Zn#3": 0.02}, "moves_for_a_longest_of_1": {"N#1": "-0.92 -0.34 0.17", "Zn#3": "0.08 0.04 0.02", "Zn#4": "0.04 -0.07 0.00", "Zn#6": "0.01 0.05 -0.06"}, "changes_of_bonds_with_those_moves": {"N#1–Zn#2": -0.1, "N#1–Zn#3": 0.97, "N#1–Zn#4": -0.62, "N#1–Zn#5": 0.25, "N#1–Zn#6": -0.84}, "direction_of_N#1's_move": "80° from the c axis", "isotopes_in_r²SCAN": [{"change": "¹⁵N in place of ¹⁴N at N#1", "no_value": "It then mixes with other modes, or no longer counts as local."}], "by_method_cm⁻¹": {"r²SCAN": 598, "HSE06": 613, "PBEsol": 582, "RPBE": 595}, "methods'_range_as_%_of_their_mean": 5.2}, {"r²SCAN_wavenumber_cm⁻¹": 285, "degeneracy": 1, "lies": "in the gap between the host's phonon bands, from 269 to 379 cm⁻¹", "motion": "It's mostly a motion of other atoms, with under a tenth of its kinetic energy on N#1.", "shares_of_its_kinetic_energy": {"Zn#2": 0.17, "Zn#4": 0.13, "Zn#6": 0.12, "Zn#5": 0.05, "Zn#3": 0.03}, "moves_for_a_longest_of_1": {"N#1": "-0.05 -0.40 0.26", "Zn#2": "0.61 -0.71 -0.35", "Zn#3": "0.32 0.25 0.07", "Zn#4": "-0.32 0.82 -0.05", "Zn#5": "0.09 0.15 -0.50", "Zn#6": "-0.21 -0.26 0.75"}, "changes_of_bonds_with_those_moves": {"N#1–Zn#2": 0.54, "N#1–Zn#3": 0.57, "N#1–Zn#4": 0.87, "N#1–Zn#5": 0.81, "N#1–Zn#6": 0.36}, "by_method_cm⁻¹": {"r²SCAN": 285, "HSE06": 292, "PBEsol": 277, "RPBE": 283}, "methods'_range_as_%_of_their_mean": 5.6}], "modes_above_the_bands_on_the_defect's_other_atoms": [{"r²SCAN_wavenumber_cm⁻¹": 629, "atom_with_the_largest_share": "O (62%), 3.5 Å from the nearest light atom, with Zn at 1.86 Å, Zn at 1.96 Å, Zn at 1.97 Å and Zn at 2.02 Å"}, {"r²SCAN_wavenumber_cm⁻¹": 618, "atom_with_the_largest_share": "O (58%), 3.3 Å from the nearest light atom, with Zn at 1.92 Å, Zn at 1.95 Å, Zn at 1.98 Å and Zn at 2.02 Å"}], "light_atoms_in_r²SCAN": [{"atom": "N#1", "neighbours_Å": {"Zn#2": 1.934, "Zn#3": 1.96, "Zn#4": 1.977, "Zn#5": 2.018, "Zn#6": 2.038}, "principal_axes": [{"axis": "0.28 -0.89 -0.35", "force_constant_eV/Å²": 19.8, "own_wavenumber_cm⁻¹": 620, "quartiles_cm⁻¹": [660, 660, 660]}, {"axis": "0.91 0.36 -0.20", "force_constant_eV/Å²": 16.1, "own_wavenumber_cm⁻¹": 558, "quartiles_cm⁻¹": [580, 600, 600]}, {"axis": "0.30 -0.26 0.92", "force_constant_eV/Å²": 12.7, "own_wavenumber_cm⁻¹": 496, "quartiles_cm⁻¹": [460, 510, 560]}]}], "bonds_by_method_Å": {"mean from N#1 to Zn#2, Zn#3 and Zn#4": {"r²SCAN": 1.957, "HSE06": 1.957, "PBEsol": 1.956, "RPBE": 1.954}}, "host_crystal": {"primitive_cell_Å": ["3.2354 0.0000 0.0000", "-1.6177 2.8020 0.0000", "0.0000 0.0000 5.2115"], "supercell_matrices": {"72 sites": [[-1, -3, -1], [1, 3, -1], [3, 0, -1]]}}, "run_times": ["r²SCAN relaxation, force constants and local modes, in VASP, in the small cell (73 atoms): 8,021 s on 16 vCPUs (Intel Xeon).", "HSE06 relaxation and displacements, in VASP, in the small cell (73 atoms): 3,862 s on 32 vCPUs (Intel Xeon).", "PBEsol relaxation and displacements, in VASP, in the small cell (73 atoms): 1,254 s on 16 vCPUs (AMD EPYC).", "RPBE relaxation and displacements, in VASP, in the small cell (73 atoms): 1,220 s on 16 vCPUs (Intel Xeon).", "r²SCAN single point at another spin, in VASP, in the small cell (73 atoms): 277 s on 16 vCPUs (Intel Xeon)."]}